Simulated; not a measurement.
{"reaction": "MoO2(acac)2 + HCHO → Mo(HCOO)(acac)2(OH)", "what": "[3+2] addition in the gas: the H–HCO bond of HCHO splits between two oxo ligands, which reduces the Mo.", "abbreviations": {"acac": "acetylacetonate, C5H7O2", "HCOO": "formate"}, "about": "One reaction of two uncharged molecules in the gas. The first is a precursor for atomic layer or chemical vapour deposition, a fragment of one or the product of its earlier exchanges, and the other a co-reactant, etchant, by-product or radical that it may meet. Such reactions run where doses overlap, and are only analogues of those on a surface. The reaction was listed by rule, so the same pair may react faster in another way, and its molecules may never have been made. Each is taken as a monomer, though some, such as BH3 and many of Al's, dimerise. Formulas show which atoms are joined, and no multiple bonds.", "method": {"program": "PySCF 2.15.1, in Gaussian basis sets with density fitting. Elements beyond Kr have scalar-relativistic core potentials, and lighter ones no relativity.", "search": "The learned potential OrbMol-v2 searched each molecule's shapes, conformers and spins. It sought the path from random guesses with the bonds half made, and by drawing the free molecules together, and followed each saddle down on both sides. Isomers of one complex are taken to interconvert freely.", "structures": "The lowest few forms of each molecule and the lowest path's saddles were relaxed in ωB97X-D3(BJ), in def2-TZVP with def2-SVP on C and H. So were that path's intermediates, and the reactants' complex and the deepest one where the potential binds them by over 34 kJ/mol, in one whole spin. That functional also gave the harmonic vibrations (by finite differences), the dipoles, the Mayer bond orders and the Hirshfeld charges, whose free atoms are spherical, spin-restricted Hartree–Fock ones.", "energies": "Single points on those structures in def2-TZVPD, with no counterpoise correction. ωB97M-V is the main method, and each molecule has the spin that is lowest in it. Open shells are unrestricted, and so is a singlet saddle, pair's complex or molecule with a partly filled d shell, where ωB97X-D3(BJ) finds that lower. Those states were tested for stability only in that functional, from which the others start. The d⁰ molecules of Cr, Ru and Os were tested too, unless a doubt says otherwise, but are taken as open shells only where all four functionals prefer that by 8 kJ/mol or more, since exact exchange favours it. Other singlet molecules are restricted and untested. r²SCAN has no exact exchange, and usually puts barriers too low. Spin–orbit coupling is left out, but for the levels of free O, OH and halogen atoms, which are from separate first-order PBE0 runs in our DFT code.", "thermal_terms": "Ideal gases at 1 bar, of rigid rotors with unscaled harmonic vibrations, each in one conformer. The entropy of modes under about 100 cm⁻¹ is damped by Grimme's formula. All the methods share these terms.", "rates": "Transition-state theory from the free reactants over each saddle, with Eckart's tunnelling. That is in series with their meeting, as hard spheres 5 Å across, and with the products' parting, by detailed balance with such a meeting (or for a single product, with its falling apart at kT/h). They're forward rates, in the limit of high pressure, with any complex in a steady state. An error of 10 kJ/mol changes one eightfold at 300 °C. The shared entropies' error can be tenfold too, and isn't in the spread."}, "known_errors": ["Against measurements on small molecules, ωB97M-V missed three of our five marks. Its reaction enthalpies are off by 7 kJ/mol on average (8%) in 27 cases with no transition metal, which passed, and by 20 (24%) in 14 with one, which missed. Its 16 rates of abstraction are off threefold on average, which passed. Its 12 other rates are off twentyfold, and their changes between like cases by 106%, which missed. The worst are its only two of transition metals: Ti(NMe2)4 with NH3 is ten million times too slow, for no known reason, and Fe(CO)4 with H2, which changes spin, 20,000 times too fast. Its 20 activation energies are off by 7 kJ/mol (42%), which missed. In that order CCSD(T), which lacks that Ti case, is off by 6%, 16%, elevenfold, eightfold and 21%. Four more cases have no calculated rate. Nearly all the rates are of silanes and germanes, and none is of Mo, W, Ru, Rh or Ir, nor of an exchange between centres, a silylation, an addition to an oxo or a transfer of O.", "In 47 random cases with a rate, most of them small, a separate search from other random starts gave one over ten times higher in 1 (2%), by 300,000 times, and over ten times lower in 2.", "DFT refines only the potential's lowest saddle for a stage, unless that fails. "], "molecules": {"MoO2(acac)2": {"spin": "singlet", "charges_e": ["Mo +0.93"], "dipole_D": 7.13, "symmetry_number": 2}, "HCHO": {"spin": "singlet", "reacting_bonds": ["H–C 1.12 Å, order 0.94"], "dipole_D": 2.44, "symmetry_number": 2}, "Mo(HCOO)(acac)2(OH)": {"spin": "triplet", "reacting_bonds": ["H–O 0.99 Å, order 0.87", "C–O 1.23 Å, order 1.72"], "charges_e": ["Mo +0.78", "C +0.16"], "dipole_D": 6.3, "symmetry_number": 1}}, "the_parted_bond_in_the_product": "H–C 2.40 Å, order 0.00", "reaction_enthalpy_at_298_K_kJ_mol": {"ωB97M-V": -124.2, "PW6B95-D3(BJ)": -102.0, "PBE0-D3(BJ)": -116.7, "r²SCAN-D4": -81.2, "range": "43.0 kJ/mol, 41% of their mean size", "signs": "agree"}, "of_which_zero_point_kJ_mol": 11.7, "reaction_entropy_at_298_K_J_mol_K": -149.6, "ωB97M-V_reaction_free_energy_at_1_bar_kJ_mol": {"100 °C": -67.9, "200 °C": -52.2, "300 °C": -36.7, "400 °C": -21.2}, "paths": [{"whole_spin": "singlet", "tries": 312, "path": "None was found, which doesn't show that the reaction is slow."}, {"whole_spin": "triplet", "tries": 396, "path": "The lowest found. A lower one may exist.", "stages": [{"saddle_between": "the reactants' complex and an intermediate that of the reacting bonds has only the old H–C and the new C–O, by descents on the potential, whose saddle is like this one", "imaginary_mode_cm-1": "409i", "enthalpy_over_the_free_reactants_at_298_K_kJ_mol": {"ωB97M-V": 221.3, "PW6B95-D3(BJ)": 213.5, "PBE0-D3(BJ)": 206.7, "r²SCAN-D4": 202.4, "range": "18.9 kJ/mol, 9% of their mean size", "signs": "agree"}, "of_which_zero_point_kJ_mol": 0.5, "entropy_at_298_K_J_mol_K": -156.1, "parting": ["H–C 1.14 Å, order 0.80"], "forming": ["H–O 3.66 Å, order 0.00", "C–O 1.87 Å, order 0.33"], "other_bonds_between_the_two": ["O–H 1.78 Å, order 0.13"], "charge_on_the_first_reactants_atoms_e": 0.01, "spin_on_them": 1.66, "structure_Å": "Mo 0.00 0.00 0.00; C 0.84 -0.88 -4.32; H 0.28 0.01 -4.63; H 0.61 -1.72 -5.00; H 1.91 -0.64 -4.36; C 0.45 -1.17 -2.89; O 0.85 -0.36 -2.02; C -0.35 -2.31 -2.59; H -0.62 -2.98 -3.40; C -0.73 -2.64 -1.30; C -1.48 -3.92 -1.01; H -0.91 -4.51 -0.28; H -2.45 -3.67 -0.56; H -1.63 -4.52 -1.92; O -0.49 -1.93 -0.25; C 4.36 -0.28 0.25; H 4.44 -0.54 1.32; H 4.43 -1.22 -0.32; H 5.19 0.38 -0.03; C 3.01 0.33 -0.01; O 2.02 -0.37 0.36; C 2.92 1.60 -0.62; H 3.85 2.08 -0.93; C 1.73 2.30 -0.81; C 1.73 3.65 -1.47; H 1.20 4.37 -0.82; H 1.14 3.56 -2.40; H 2.74 4.02 -1.69; O 0.57 1.88 -0.45; O -1.68 0.29 -1.01; O -0.39 0.18 1.60; C -1.89 1.67 -2.26; H -2.92 1.39 -2.56; H -1.82 2.06 -1.19; O -1.00 1.88 -3.06"}, {"saddle_between": "an intermediate that of the reacting bonds has only the old H–C and the new C–O and the product, by descents on the potential, whose saddle is like this one", "imaginary_mode_cm-1": "2095i", "enthalpy_over_the_free_reactants_at_298_K_kJ_mol": {"ωB97M-V": 162.7, "PW6B95-D3(BJ)": 160.3, "PBE0-D3(BJ)": 139.0, "r²SCAN-D4": 142.6, "range": "23.7 kJ/mol, 16% of their mean size", "signs": "agree"}, "of_which_zero_point_kJ_mol": -4.7, "entropy_at_298_K_J_mol_K": -166.3, "parting": ["H–C 1.35 Å, order 0.54"], "forming": ["H–O 1.41 Å, order 0.28", "C–O 1.38 Å, order 0.93"], "charge_on_the_first_reactants_atoms_e": 0.02, "spin_on_them": 1.26, "structure_Å": "Mo 0.00 0.00 0.00; C 0.06 -1.90 -3.98; H -0.77 -1.33 -4.42; H 0.03 -2.93 -4.34; H 0.99 -1.42 -4.31; C -0.03 -1.80 -2.48; O 0.01 -0.63 -2.00; C -0.16 -2.98 -1.71; H -0.19 -3.93 -2.23; C -0.27 -3.00 -0.32; C -0.42 -4.30 0.42; H 0.42 -4.41 1.12; H -1.35 -4.26 1.02; H -0.45 -5.16 -0.26; O -0.24 -1.96 0.45; C 1.93 3.76 -0.19; H 1.68 4.06 -1.22; H 1.14 4.12 0.48; H 2.90 4.19 0.10; C 1.93 2.26 -0.10; O 0.87 1.69 -0.59; C 2.99 1.55 0.46; H 3.86 2.11 0.81; C 3.04 0.14 0.46; C 4.30 -0.57 0.89; H 4.61 -1.26 0.09; H 4.07 -1.18 1.78; H 5.12 0.12 1.12; O 2.07 -0.60 0.11; O -1.63 0.56 0.04; O 0.07 0.50 1.87; C -0.82 1.47 2.27; H -1.34 1.18 3.22; H -1.71 1.21 1.30; O -0.61 2.70 2.06"}]}], "rates": {"whole_spin": "triplet", "caution": "The singlet path has no rate, and may lie lower, so the real rate may be far higher than the one given.", "°C": [100, 200, 300, 400], "log10_rate_constant_cm3_per_molecule_and_s": {"ωB97M-V": [-45.5, -38.8, -34.4, -31.3], "PW6B95-D3(BJ)": [-44.4, -37.9, -33.7, -30.6], "PBE0-D3(BJ)": [-43.5, -37.2, -33.1, -30.1], "r²SCAN-D4": [-42.9, -36.7, -32.7, -29.8], "range": [2.6, 2.1, 1.7, 1.5]}, "ωB97M-V_log10_chance_per_collision": [-36.1, -29.5, -25.1, -22.0], "ωB97M-V_limited_at_300_°C_by": "a saddle", "ωB97M-V_tunnelling_factor_at_the_highest_saddle": [1.1, 1.1, 1.0, 1.0]}, "doubts": ["A single product has to lose its energy in collisions, so at a reactor's low pressure the rate can be far lower, or the product may fall apart in another way.", "The singlet path has no rate, and may lie lower, so the real rate may be far higher than the one given.", "Some of these results are doubtful; see the notes after them."], "notes_on_the_results": {"doubts": ["The rate is the triplet path's, which the reactants in their lowest spins can reach only by a change of spin. That crossing wasn't calculated, and can make it far slower."]}, "run_times": ["search over shapes, conformers and spins, with the learned potential OrbMol-v2, 2 runs (31 to 35 atoms): 189 to 429 s each on 16 vCPUs (AMD EPYC).", "ωB97X-D3(BJ) relaxations and vibrations, and single points in four functionals, in PySCF, 3 runs (31 to 35 atoms): 3,719 to 26,095 s each on 32 vCPUs (AMD EPYC, Intel Xeon).", "search over shapes, conformers and spins, with the learned potential OrbMol-v2 (4 atoms): 11 s on 4 vCPUs (AMD EPYC).", "ωB97X-D3(BJ) relaxations and vibrations, and single points in four functionals, in PySCF (4 atoms): 22 s on 4 vCPUs (AMD EPYC).", "search for a reaction's path, with the learned potential OrbMol-v2, 4 runs (35 atoms): 2,883 to 5,899 s each on 16 vCPUs (AMD EPYC).", "ωB97X-D3(BJ) saddle search and vibrations, and single points in four functionals, in PySCF, 2 runs (35 atoms): 9,869 to 9,932 s each on 32 vCPUs (AMD EPYC)."]}